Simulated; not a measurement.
{"reaction": "TaHBr4 + AlH3 → TaH2Br3 + AlH2Br", "what": "Exchange of ligands in the gas: Br on Ta changes places with H on the Al of AlH3.", "about": "One reaction of two uncharged molecules in the gas. The first is a precursor for atomic layer or chemical vapour deposition, a fragment of one or the product of its earlier exchanges, and the other a co-reactant, etchant, by-product or radical that it may meet. Such reactions run where doses overlap, and are only analogues of those on a surface. The reaction was listed by rule, so the same pair may react faster in another way, and its molecules may never have been made. Each is taken as a monomer, though some, such as BH3 and many of Al's, dimerise. Formulas show which atoms are joined, and no multiple bonds.", "method": {"program": "PySCF 2.15.1, in Gaussian basis sets with density fitting. Elements beyond Kr have scalar-relativistic core potentials, and lighter ones no relativity.", "search": "The learned potential OrbMol-v2 searched each molecule's shapes, conformers and spins. It sought the path from random guesses with the bonds half made, and by drawing the free molecules together, and followed each saddle down on both sides. Isomers of one complex are taken to interconvert freely.", "structures": "The lowest few forms of each molecule and the lowest path's saddles were relaxed in ωB97X-D3(BJ), in def2-TZVP with def2-SVP on C and H. So were that path's intermediates, and the reactants' complex and the deepest one where the potential binds them by over 34 kJ/mol, in one whole spin. That functional also gave the harmonic vibrations (by finite differences), the dipoles, the Mayer bond orders and the Hirshfeld charges, whose free atoms are spherical, spin-restricted Hartree–Fock ones.", "energies": "Single points on those structures in def2-TZVPD, with no counterpoise correction. ωB97M-V is the main method, and each molecule has the spin that is lowest in it. Open shells are unrestricted, and so is a singlet saddle, pair's complex or molecule with a partly filled d shell, where ωB97X-D3(BJ) finds that lower. Those states were tested for stability only in that functional, from which the others start. The d⁰ molecules of Cr, Ru and Os were tested too, unless a doubt says otherwise, but are taken as open shells only where all four functionals prefer that by 8 kJ/mol or more, since exact exchange favours it. Other singlet molecules are restricted and untested. r²SCAN has no exact exchange, and usually puts barriers too low. Spin–orbit coupling is left out, but for the levels of free O, OH and halogen atoms, which are from separate first-order PBE0 runs in our DFT code.", "CCSD(T)": "On restricted Hartree–Fock orbitals with a frozen core, in def2-TZVPP, plus MP2's change on going to def2-QZVPP. It isn't extrapolated to a complete basis. Transition metals' outer s and p shells, and the d shells of Ga to Br and In to I, are correlated in these valence bases with no counterpoise correction, which overbinds their saddles and complexes (by up to 26 kJ/mol, or 39%, in a few tests in MP2).", "thermal_terms": "Ideal gases at 1 bar, of rigid rotors with unscaled harmonic vibrations, each in one conformer. The entropy of modes under about 100 cm⁻¹ is damped by Grimme's formula. All the methods share these terms.", "rates": "Transition-state theory from the free reactants over each saddle, with Eckart's tunnelling. That is in series with their meeting, as hard spheres 5 Å across, and with the products' parting, by detailed balance with such a meeting (or for a single product, with its falling apart at kT/h). They're forward rates, in the limit of high pressure, with any complex in a steady state. An error of 10 kJ/mol changes one eightfold at 300 °C. The shared entropies' error can be tenfold too, and isn't in the spread."}, "known_errors": ["Against measurements on small molecules, ωB97M-V missed three of our five marks. Its reaction enthalpies are off by 7 kJ/mol on average (8%) in 27 cases with no transition metal, which passed, and by 20 (24%) in 14 with one, which missed. Its 16 rates of abstraction are off threefold on average, which passed. Its 12 other rates are off twentyfold, and their changes between like cases by 106%, which missed. The worst are its only two of transition metals: Ti(NMe2)4 with NH3 is ten million times too slow, for no known reason, and Fe(CO)4 with H2, which changes spin, 20,000 times too fast. Its 20 activation energies are off by 7 kJ/mol (42%), which missed. In that order CCSD(T), which lacks that Ti case, is off by 6%, 16%, elevenfold, eightfold and 21%. Four more cases have no calculated rate. Nearly all the rates are of silanes and germanes, and none is of Mo, W, Ru, Rh or Ir, nor of an exchange between centres, a silylation, an addition to an oxo or a transfer of O.", "In 47 random cases with a rate, most of them small, a separate search from other random starts gave one over ten times higher in 1 (2%), by 300,000 times, and over ten times lower in 2.", "DFT refines only the potential's lowest saddle for a stage, unless that fails. "], "molecules": {"TaHBr4": {"spin": "singlet", "reacting_bonds": ["Ta–Br 2.41 Å, order 1.21"], "charges_e": ["Ta +0.47"], "dipole_D": 0.52, "symmetry_number": 2}, "AlH3": {"spin": "singlet", "reacting_bonds": ["Al–H 1.59 Å, order 0.95"], "charges_e": ["Al +0.49"], "dipole_D": 0.0, "symmetry_number": 6}, "TaH2Br3": {"spin": "singlet", "reacting_bonds": ["Ta–H 1.74 Å, order 0.97"], "charges_e": ["Ta +0.48"], "dipole_D": 0.52, "symmetry_number": 2}, "AlH2Br": {"spin": "singlet", "reacting_bonds": ["Al–Br 2.25 Å, order 1.18"], "charges_e": ["Al +0.49"], "dipole_D": 1.27, "symmetry_number": 2}}, "reaction_enthalpy_at_298_K_kJ_mol": {"ωB97M-V": -23.9, "PW6B95-D3(BJ)": -15.8, "PBE0-D3(BJ)": -17.8, "r²SCAN-D4": -18.2, "CCSD(T)": -18.1, "range": "8.1 kJ/mol, 43% of their mean size", "signs": "agree"}, "of_which_zero_point_kJ_mol": 5.8, "reaction_entropy_at_298_K_J_mol_K": 20.1, "ωB97M-V_reaction_free_energy_at_1_bar_kJ_mol": {"100 °C": -31.7, "200 °C": -34.2, "300 °C": -36.6, "400 °C": -39.2}, "paths": [{"whole_spin": "singlet", "tries": 64, "path": "The lowest found. A lower one may exist.", "stages": [{"no_barrier": "On the potential the free reactants can fall together into the products' complex with no barrier. ωB97X-D3(BJ) single points at 19 places on that approach, from +1 to -157 kJ/mol over those molecules in their lowest spins, show none over 4 kJ/mol, though one between two of them wouldn't show, and that functional and basis tend to bind more than ωB97M-V does."}], "lowest_complexes_found": [{"what": "the products' complex", "enthalpy_over_the_free_reactants_at_298_K_kJ_mol": {"ωB97M-V": -160.2, "PW6B95-D3(BJ)": -164.5, "PBE0-D3(BJ)": -167.0, "r²SCAN-D4": -160.3, "range": "6.8 kJ/mol, 4% of their mean size", "signs": "agree"}, "entropy_at_298_K_J_mol_K": -149.3, "parting": ["Ta–Br 4.34 Å, order 0.00", "Al–H 1.71 Å, order 0.41"], "forming": ["Ta–H 1.87 Å, order 0.51", "Al–Br 2.25 Å, order 1.16"], "other_bonds_between_the_two": ["Ta–Al 2.77 Å, order 0.49", "Ta–H 1.87 Å, order 0.51"], "charge_on_the_first_reactants_atoms_e": -0.06}, {"what": "the reactants' complex", "enthalpy_over_the_free_reactants_at_298_K_kJ_mol": {"ωB97M-V": -117.3, "PW6B95-D3(BJ)": -131.9, "PBE0-D3(BJ)": -129.3, "r²SCAN-D4": -126.2, "range": "14.6 kJ/mol, 12% of their mean size", "signs": "agree"}, "entropy_at_298_K_J_mol_K": -159.5, "parting": ["Ta–Br 2.45 Å, order 1.22", "Al–H 1.72 Å, order 0.41"], "forming": ["Ta–H 1.89 Å, order 0.49", "Al–Br 3.40 Å, order 0.00"], "other_bonds_between_the_two": ["Ta–Al 2.84 Å, order 0.39", "H–Al 1.72 Å, order 0.41"], "charge_on_the_first_reactants_atoms_e": 0.03}]}], "rates": {"no_saddle": "The methods enter only by the reaction's free energy, so their agreement says nothing of the rate's error.", "°C": [100, 200, 300, 400], "log10_rate_constant_cm3_per_molecule_and_s": {"hard spheres": [-9.4, -9.3, -9.3, -9.3]}, "ωB97M-V_log10_chance_per_collision": [0.0, 0.0, 0.0, 0.0], "ωB97M-V_limited_at_300_°C_by": "the reactants' meeting, so this is only a ceiling, and the need to line up can make the real rate far lower"}, "doubts": ["Some of these results are doubtful; see the notes after them."], "notes_on_the_results": {"doubts": ["At 100 °C and 1 bar a complex's free energy in ωB97M-V is 72 kJ/mol under both the free reactants' and the products'. So once collisions have cooled it the pair can be held there, and the products may come far more slowly than this rate, which counts only free reactants."]}, "run_times": ["search over shapes, conformers and spins, with the learned potential OrbMol-v2, 4 runs (4 to 6 atoms): 13 to 24 s each on 4 vCPUs (AMD EPYC, Intel Xeon).", "ωB97X-D3(BJ) relaxations and vibrations, and single points in four functionals, in PySCF, 3 runs (6 atoms): 346 to 645 s each on 8 vCPUs (AMD EPYC, Intel Xeon).", "ωB97X-D3(BJ) relaxations and vibrations, and single points in four functionals, in PySCF, 2 runs (4 atoms): 15 to 61 s each on 4 vCPUs (AMD EPYC).", "search for a reaction's path, with the learned potential OrbMol-v2 (10 atoms): 225 s on 16 vCPUs (AMD EPYC).", "ωB97X-D3(BJ) single points along a path, in PySCF (10 atoms): 717 s on 8 vCPUs (AMD EPYC).", "ωB97X-D3(BJ) relaxation of a complex, its vibrations, and single points in four functionals, in PySCF, 2 runs (10 atoms): 1,258 to 1,269 s each on 8 vCPUs (AMD EPYC).", "CCSD(T) in a triple-zeta basis, and MP2 in that and a quadruple-zeta one, in PySCF, 2 runs (6 atoms): 317 to 1,261 s each on 16 vCPUs (AMD EPYC).", "CCSD(T) in a triple-zeta basis, and MP2 in that and a quadruple-zeta one, in PySCF, 2 runs (4 atoms): 7 to 25 s each on 4 vCPUs (AMD EPYC).", "search for forms with the ligands in other places, with the learned potential OrbMol-v2 (6 atoms): 31 s on 4 vCPUs (AMD EPYC)."]}